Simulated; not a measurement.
{"property": "segregation of a dopant, solute or vacancy to a planar fault", "host": "InP", "host_structure": "zinc-blende", "fault": "antiphase boundary on (1 1 0)", "guest": "Sn on a site of In, at a charge of +1", "series": ["Guests on sites of In at the antiphase boundary on (1 1 0) in zinc-blende InP"], "definition": "A segregation energy is that of the cell with the guest at a site, less that with it at the reference, 7.3 Å from the fault's middle. A negative one means that the fault binds the guest. The two elements change places across the boundary, so that as built like atoms bond, as many of each. As the clean fault relaxed, its two sides moved 0.7 Å sideways from the ideal structure's. The cell has a uniform background of opposite charge, and no free carriers. The record is for this charge alone, which needn't be the stable one.", "method": "r²SCAN, with plane waves and PAW, in a fixed periodic cell of 192 sites, in which the faults lie 17 Å apart and the guest 11.8 Å from its images. The learned potential PET-MAD, which knows no charge, relaxed 16 starts, with the guest or its neighbours pushed off each site. r²SCAN relaxed every atom, from each ideal site, shaken and without symmetry. The plane waves faded out smoothly about a cutoff of 360 eV, with Gaussian smearing of 0.01 eV, and energies are taken to zero width. The k-mesh was 2×2×1, shifted off Γ. The DFT code's search for lower electronic states ran on each final structure, and included magnetic ones. HSE06 and PBEsol repeated the main sites as single points on r²SCAN's structures, at 300 and 300 eV. The structures were scaled by 0.995 for PBEsol, which brings the pure host to that functional's own volume. There is no spin–orbit coupling, and no vibration or temperature. Neighbours are listed out to 3.12 Å, or to 1.22 times the nearest one's distance if that is more.", "known_errors": "No segregation energy has been checked against a measurement. Wider or longer cells moved ten guests' energies by 0.003 eV (3%) on average, and at most by 0.019. A search with about three times the starts, and harder shakes, changed one of 32 cases drawn at random by over 0.01 eV: an interstitial H, by 0.08. None of those guests had a lone pair.", "doubts": ["Some of these results are doubtful; see the notes after them."], "segregation_energy_on_the_site_nearest_the_fault's_middle_eV": {"r2SCAN": -0.323, "HSE06": -0.331, "PBEsol": -0.272}, "agreement": "The methods agree on the sign. They span 0.059, or 19% of their mean size.", "sites": [{"height_ang": -1.02, "segregation_energy_eV": {"r2SCAN": -0.323, "HSE06": -0.331, "PBEsol": -0.272}, "r2SCAN": {"without_the_guest": {"neighbours_ang": "1 P at 2.552, 2 P at 2.594, 1 In at 2.752", "bader_charge_e": 0.67}, "neighbours_ang": "1 P at 2.535, 2 P at 2.590, 1 In at 2.839", "move_off_the_site_ang": 0.03, "bader_charge_e": 0.69, "gap_on_a_mesh_that_misses_the_band_edges_eV": 1.21}}, {"height_ang": -3.08, "segregation_energy_eV": {"r2SCAN": 0.049, "HSE06": 0.058, "PBEsol": 0.044}, "r2SCAN": {"without_the_guest": {"neighbours_ang": "2 P at 2.554, 1 P at 2.573, 1 P at 2.616", "bader_charge_e": 0.97}, "neighbours_ang": "2 P at 2.542, 1 P at 2.552, 1 P at 2.614", "move_off_the_site_ang": 0.01, "bader_charge_e": 1.03, "gap_on_a_mesh_that_misses_the_band_edges_eV": 1.11}}, {"height_ang": -5.27, "segregation_energy_eV": {"r2SCAN": -0.047}, "r2SCAN": {"without_the_guest": {"neighbours_ang": "1 P at 2.545, 1 P at 2.551, 2 P at 2.558", "bader_charge_e": 0.97}, "neighbours_ang": "1 P at 2.526, 1 P at 2.536, 2 P at 2.545", "move_off_the_site_ang": 0.01, "bader_charge_e": 1.05, "gap_on_a_mesh_that_misses_the_band_edges_eV": 1.31}}, {"height_ang": -7.27, "role": "the reference", "stands_at_eV": 0.0, "r2SCAN": {"without_the_guest": {"neighbours_ang": "3 P at 2.559, 1 P at 2.564", "bader_charge_e": 0.97}, "neighbours_ang": "3 P at 2.542, 1 P at 2.546", "move_off_the_site_ang": 0.01, "bader_charge_e": 1.06, "gap_on_a_mesh_that_misses_the_band_edges_eV": 1.31}}], "clean_fault_r2SCAN": {"energy_mJ_per_m2": 469, "expansion_along_the_normal_ang": 0.007, "volume_for_each_site_ang3": 25.77}, "perfect_crystal_r2SCAN": {"space_group": "F-43m (216)", "unstrained_cell_to_which_the_indices_refer": {"a_ang": 5.907, "b_ang": 5.907, "c_ang": 5.907, "alpha": 90.0, "beta": 90.0, "gamma": 90.0}, "bulk_modulus_at_fixed_shape_and_sites_GPa": 68, "unstrained_gap_eV": 1.03}, "structures_r2SCAN": {"about": "The atoms are those nearest the guest, in Å from it, with z along the fault's normal.", "cell_ang": [[0.0, 11.814, 0.0], [-12.53, 0.0, 0.0], [0.0, 0.0, 33.429]], "at_a_height_of_-1.02_ang": ["Sn 0.000 0.000 0.000", "P -0.001 -1.292 -2.181", "P 2.080 1.543 -0.013", "P -2.080 1.542 -0.012", "In 0.000 -1.902 2.107", "P 2.072 2.512 1.985", "P -2.074 2.513 1.985", "In 2.114 -2.780 -2.092", "In -2.115 -2.781 -2.092", "In 4.198 -0.010 -0.030", "In -4.199 -0.010 -0.029", "P -0.001 -0.489 4.199", "In 0.000 0.188 -4.296", "In -2.078 3.137 -2.131", "In 2.077 3.138 -2.132", "P 2.103 -3.376 1.975", "P -2.103 -3.375 1.975", "In -0.001 4.077 2.009", "In 2.108 0.957 4.094", "In -2.109 0.957 4.093"], "at_the_reference": ["Sn 0.000 0.000 0.000", "P 0.000 -1.464 -2.075", "P -2.078 1.465 -0.067", "P 2.077 1.466 -0.067", "P 0.000 -1.462 2.085", "In 2.114 -2.958 2.000", "In -2.114 -2.958 2.000", "In -2.077 2.961 2.042", "In 2.077 2.961 2.042", "In 0.000 0.031 -4.186", "In 4.198 -0.030 0.013", "In -4.198 -0.030 0.013", "In -2.116 -2.961 -2.151", "In 2.116 -2.961 -2.151", "In 2.076 2.959 -2.191", "In -2.077 2.959 -2.191", "In 0.000 0.039 4.229"]}, "notes_on_the_results": {"doubts": ["The two farthest sites differ by 0.047 eV, or 15% of the largest energy near the fault, so the reference is that uncertain."]}, "run_times": ["r²SCAN relaxation of the perfect crystal, in the DFT code (2 atoms): 7 s on 8 vCPUs (AMD EPYC).", "a search of a boundary's structures on the learned potential PET-MAD (32 atoms): 33 s on 16 vCPUs (Intel Xeon).", "r²SCAN relaxation of a fault, with single points of it and of the perfect crystal, in the DFT code (32 atoms): 157 s on 16 vCPUs (AMD EPYC).", "a search of a guest's sites and forms on the learned potential PET-MAD (192 atoms): 81 s on 16 vCPUs (AMD EPYC).", "r²SCAN runs of the wide cell without a guest, in the DFT code, 2 runs (192 atoms): 10 to 101 s each on 16 vCPUs (AMD EPYC).", "r²SCAN relaxation and single point of a guest at one site, in the DFT code, 4 runs (192 atoms): 287 to 1,028 s each on 16 vCPUs (AMD EPYC, Intel Xeon).", "HSE06 single points on r²SCAN's structures, in the DFT code (192 atoms): 2,217 s on 32 vCPUs (AMD EPYC 9755).", "PBEsol search for the perfect crystal's volume, in the DFT code (2 atoms): 4 s on 8 vCPUs (AMD EPYC).", "PBEsol single points on r²SCAN's structures, in the DFT code, 3 runs (192 atoms): 100 to 192 s each on 16 vCPUs (AMD EPYC)."]}